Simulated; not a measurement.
{"title": "Diffusion of O through Pt, as an interstitial", "series": ["Light impurities in Pt, between the sites", "O in elemental metals, between the sites"], "method": "Plane-wave PAW DFT in VASP 6.6.1, in a neutral periodic cell of the ideal crystal, of fixed size, with no spin–orbit coupling. The supercells have no spin, though PBEsol tested the guest's main structures for a moment. The learned potentials PET-OMat-S 1.0 and PET-MAD-S 1.6 proposed structures and shaped the optimiser's steps, and give none of the values. r²SCAN relaxed them with quicker settings: a coarse 2×2×2 k-mesh, a smearing of 0.2 eV, a cutoff of 400 eV, and softer PAW datasets, some with fewer semicore shells. Those also gave the guest's force constants, by central differences with the host held still. Its final energies are single points at 500 eV, with the recommended or harder datasets, on a 5×5×5 mesh in the coarse mesh's density (Harris's energy), extrapolated from a smearing of 0.1 eV to none. For those each structure was given any symmetry that it had within 0.1 Å, and stretched to those datasets' lattice, which was relaxed at 800 eV. r²SCAN+rVV10, PBEsol and RPBE gave single points at those structures on the coarse mesh, stretched to each one's own lattice (for r²SCAN+rVV10 only to first order, by the pressure), and take r²SCAN's correction for the mesh and its force constants. Each relaxed its own gases and elements.", "search": "Between them the potentials found 5 forms and tried 32 paths. r²SCAN's runs on those that could matter numbered 6 for single points, 1 for relaxations and 1 for searches for saddles. Each new saddle that converged was followed down to its ends. Twenty random cases were searched again, harder and from another seed but with the same potentials. They gave no path that was over 0.02 eV (1%) lower. The guest may push out a host atom that stays near, but the crystal has no other defect. In a real film, grain boundaries are often much faster than the lattice.", "definitions": "A migration barrier is the highest saddle of the lowest path found on which the guest can travel without end in those directions, over its lowest form. Directions are on the conventional cell's three axes. The diffusivity is a lone interstitial's, from harmonic transition-state theory for each hop found, summed over the crystal's network of them. It counts only the guest's own vibrations, and leaves out the host's, tunnelling, recrossing, expansion, melting and changes of phase. The theory fails where a barrier is under a few kT, and an error of 0.1 eV is 0.75 decades at 400 °C. The activation energy and D₀ are those of the tangent to ln D against 1/kT. The permeability is the interstitials' steady flux times a film's thickness, with 1 bar of each named gas on one side and no guest on the other. It assumes a dilute solution, surfaces in equilibrium with the gases, and that no compound of the guest forms, so under a reactive gas it's only a coefficient, to be scaled down to the guest's real activity. A relaxation volume is the defect's swelling of the crystal at a fixed shape: the rise in the cell's pressure times its volume, over the bulk modulus for an even scaling of the perfect crystal. A free crystal's can differ much where the crystal is anisotropic or its atoms shift under pressure, and a small one even in sign. The strain energy is roughly what the even swelling would release, and hasn't been taken off.", "known_errors": "The main method was set against measurements of B, C, N or O in metals, few of which are the metals of chips: 17 activation energies were off by 11% on average (0.16 eV, at worst 0.59, and 8 too high), and their changes between hosts by 43%, with the right sign in 26 of the 27 large ones; 14 diffusivities were off by 1.3 decades on average (at worst 2.8, and 2 too high). That missed our marks for the diffusivities. Any other quantity here is unchecked. In tests, a still finer mesh moved barriers by up to 0.04 eV (3%) in eight cases, harder datasets at 600 eV by up to 0.01 eV (1%) in six, and a self-consistent density by as much in five. The fine mesh's own correction can be 0.2 eV (about 10%), so the path that the coarse one chose may not be quite the lowest. The cell's size wasn't tested. Relaxation volumes come from the coarse mesh, and were up to 12% off for five interstitials, and probably about 20% for copper's vacancy, though one doubtful test gave 50%. A hop that seemed to lie well under the highest had only one single point, which can miss its top.", "doubts": ["In tests with spin in another program, r²SCAN gave this crystal moments, alone or around a vacancy, which are probably an error of that functional. These runs leave them out."], "host": {"name": "Pt", "structure": "face-centred cubic", "space_group": "Fm-3m (225)", "r²SCAN lattice constants, Å": [3.944, 3.944, 3.944], "r²SCAN bulk modulus, under a uniform stretch with no relaxation, GPa": 271, "supercell": "108 sites, about 12 Å or more from their images"}, "traps": "In r²SCAN, a vacancy binds this guest by 0.99 eV. With vacancies in equilibrium, r²SCAN has only about 10^-4 of the guests as interstitials at 400 °C. So a measured diffusivity would be that much lower, unless the guest moves faster with vacancies, which wasn't calculated. Such traps lower the effective diffusivity, but not the steady permeation by interstitials.", "values": {"migration barrier in all three dimensions, eV": {"static": {"r²SCAN": 1.66, "r²SCAN+rVV10": 1.67, "PBEsol": 1.58, "RPBE": 1.45}, "with zero-point energies": {"r²SCAN": 1.62, "r²SCAN+rVV10": 1.63, "PBEsol": 1.55, "RPBE": 1.42}}, "agreement": "r²SCAN, r²SCAN+rVV10, PBEsol and RPBE put the lowest static barrier from 1.45 to 1.67 eV, a spread of 13% of r²SCAN's value.", "diffusivity": {"log₁₀ D, with D in m²/s": {"100 °C": {"r²SCAN": -28.2, "r²SCAN+rVV10": -28.3, "PBEsol": -27.2, "RPBE": -25.4}, "400 °C": {"r²SCAN": -18.3, "r²SCAN+rVV10": -18.3, "PBEsol": -17.7, "RPBE": -16.7}, "800 °C": {"r²SCAN": -13.6, "r²SCAN+rVV10": -13.7, "PBEsol": -13.3, "RPBE": -12.7}}, "activation energy at 400 °C, eV": {"r²SCAN": 1.65, "r²SCAN+rVV10": 1.66, "PBEsol": 1.58, "RPBE": 1.45}, "log₁₀ D₀ at 400 °C, with D₀ in m²/s": {"r²SCAN": -5.9, "r²SCAN+rVV10": -5.9, "PBEsol": -5.9, "RPBE": -5.9}}, "log₁₀ of the permeability, in atoms m⁻¹ s⁻¹": {"under O₂": {"100 °C": {"r²SCAN": -24.0, "r²SCAN+rVV10": -23.8, "PBEsol": -25.7, "RPBE": -25.7}, "400 °C": {"r²SCAN": -5.1, "r²SCAN+rVV10": -5.0, "PBEsol": -6.1, "RPBE": -6.1}, "800 °C": {"r²SCAN": 3.7, "r²SCAN+rVV10": 3.8, "PBEsol": 3.1, "RPBE": 3.1}}, "under H₂O and H₂": {"100 °C": {"r²SCAN": -52.2, "r²SCAN+rVV10": -52.1, "PBEsol": -56.0, "RPBE": -52.5}, "400 °C": {"r²SCAN": -19.6, "r²SCAN+rVV10": -19.6, "PBEsol": -21.7, "RPBE": -19.7}, "800 °C": {"r²SCAN": -4.3, "r²SCAN+rVV10": -4.3, "PBEsol": -5.7, "RPBE": -4.4}}}}, "the lowest form, in r²SCAN": {"form": "The guest lies 1.71 Å from the nearest site, which is one of Pt.", "guest's nearest atoms' distances, Å": {"Pt": [2.0, 2.0, 2.0, 2.0]}, "guest's Bader charge, e": -0.77, "guest's Bader volume, Å³": 7.4, "quanta of the guest's vibrations, meV": [65, 65, 65], "relaxation volume, Å³": 13.2, "strain energy of the fixed cell, eV": 0.09, "atoms around the guest (x y z from it, Å)": "Pt -1.15 -1.15 1.15; Pt 1.15 -1.15 -1.15; Pt -1.15 1.15 -1.15; Pt 1.15 1.15 1.15; Pt -0.98 -2.95 -0.98; Pt 0.98 -2.95 0.98; Pt -2.95 -0.98 -0.98; Pt -0.98 -0.98 -2.95; Pt 0.98 -0.98 2.95; Pt 2.95 -0.98 0.98; Pt -2.95 0.98 0.98; Pt -0.98 0.98 2.95; Pt 0.98 0.98 -2.95; Pt 2.95 0.98 -0.98; Pt -0.98 2.95 0.98; Pt 0.98 2.95 -0.98"}, "the highest saddle for travel in all three dimensions, in r²SCAN": {"on a hop in which": "the guest moves 1.97 Å", "form": "The guest lies 1.57 Å from the nearest site, which is one of Pt.", "guest's nearest atoms' distances, Å": {"Pt": [1.96, 1.96, 2.16, 2.16]}, "guest's Bader charge, e": -0.78, "guest's Bader volume, Å³": 7.3, "quanta of the guest's vibrations across the path, meV": [50, 73], "relaxation volume, Å³": 14.0, "strain energy of the fixed cell, eV": 0.1, "atoms around the guest (x y z from it, Å)": "Pt 0.00 -1.85 0.63; Pt 0.00 0.63 -1.85; Pt -2.01 0.56 0.56; Pt 2.01 0.56 0.56; Pt 0.00 0.53 2.58; Pt 0.00 2.58 0.53; Pt -1.97 -1.50 -1.50; Pt 1.97 -1.50 -1.50; Pt -1.96 -1.50 2.44; Pt 1.96 -1.50 2.44; Pt -1.96 2.44 -1.50; Pt 1.96 2.44 -1.50"}, "path": {"about": "These hops can be repeated without end, with any steps between forms that differ by under 0.35 Å, which are taken to have no barrier and aren't listed. Energies here are r²SCAN's with the quicker settings, which can be 0.1 eV or more off, over form A, which is the lowest. A form with no energy wasn't fully relaxed in DFT, and its shape may be a learned potential's.", "forms": {"A": {"energy, eV": 0.0, "form": "The guest lies 1.71 Å from the nearest site, which is one of Pt.", "guest's nearest atoms' distances, Å": {"Pt": [2.0, 2.0, 2.0, 2.0]}}}, "hops": [{"from": "A", "to": "A", "in which": "the guest moves 1.97 Å", "top, eV": 1.6}]}, "run_times": ["a perfect crystal, relaxed in r²SCAN in VASP, 3 runs (1 atoms): 50 to 105 s each on 32 vCPUs (AMD EPYC).", "a perfect crystal, relaxed in PBEsol in VASP, 2 runs (1 atoms): 38 to 56 s each on 32 vCPUs (AMD EPYC).", "a perfect crystal, relaxed in RPBE in VASP, 2 runs (1 atoms): 44 to 72 s each on 32 vCPUs (AMD EPYC).", "a perfect crystal, relaxed in r²SCAN+rVV10 in VASP, 2 runs (1 atoms): 81 to 87 s each on 32 vCPUs (AMD EPYC).", "a reference gas, relaxed in r²SCAN in VASP, with its vibrations, 3 runs (2 to 3 atoms): 197 to 478 s each on 16 vCPUs (AMD EPYC).", "a reference gas, relaxed in PBEsol in VASP, with its vibrations, 3 runs (2 to 3 atoms): 195 to 297 s each on 16 vCPUs (AMD EPYC, Intel Xeon).", "a reference gas, relaxed in RPBE in VASP, with its vibrations, 3 runs (2 to 3 atoms): 90 to 297 s each on 16 vCPUs (AMD EPYC, Intel Xeon).", "a reference gas, relaxed in r²SCAN+rVV10 in VASP, with its vibrations, 3 runs (2 to 3 atoms): 550 to 1,077 s each on 16 vCPUs (AMD EPYC).", "single points in r²SCAN and r²SCAN+rVV10 in VASP, with Bader charges by critic2, and r²SCAN's levels on the fine mesh, 3 runs (108 to 109 atoms): 2,038 to 6,070 s each on 32 vCPUs (AMD EPYC, Intel Xeon).", "a PBEsol single point in VASP, on the coarse mesh, 3 runs (108 to 109 atoms): 823 to 1,082 s each on 16 vCPUs (AMD EPYC, Intel Xeon).", "a RPBE single point in VASP, on the coarse mesh, 3 runs (108 to 109 atoms): 846 to 1,166 s each on 16 vCPUs (AMD EPYC, Intel Xeon).", "a search for forms and paths with the learned potential PET-OMat-S 1.0, which only proposes structures (109 atoms): 636 s on 8 vCPUs (AMD EPYC).", "a search for forms and paths with the learned potential PET-MAD-S 1.6, which only proposes structures (109 atoms): 1,981 s on 8 vCPUs (AMD EPYC).", "the choice of the next runs, with any further paths from the learned potential PET-OMat-S 1.0, 4 runs: 2 s each on 4 vCPUs (AMD EPYC).", "a r²SCAN single point in VASP, to screen a proposed structure, 6 runs (109 atoms): 767 to 2,296 s each on 16 vCPUs (AMD EPYC, Intel Xeon).", "a r²SCAN relaxation in VASP, with the guest's force constants (109 atoms): 2,651 s on 32 vCPUs (Intel Xeon).", "a r²SCAN search for a saddle in VASP, with the guest's force constants and a descent to its ends (109 atoms): 3,407 s on 32 vCPUs (Intel Xeon).", "PBEsol single points in VASP, with and without spin, 2 runs (109 atoms): 1,787 to 2,047 s each on 16 vCPUs (AMD EPYC)."]}